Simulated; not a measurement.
{"series": "Ordered monolayers: R = octadecyl; Si(110), with one H on each top Si atom; 4.79 molecules per nm²", "what_changes": "the head", "about": "These values are gathered from the members' own records, and the series may have further members that aren't given here. A pair of members is compared in the methods that have both. The methods disagree on it if two put it in opposite orders, each by more than any stated margin, and it's otherwise too close to tell if one is within that margin. Signs are counted likewise. A percentage is null where the mean size is within the margin. Agreement between methods doesn't show that they're right.", "quantities": [{"quantity": "the energy of the equation, per molecule, in eV", "methods_and_checks": ["Plane-wave PAW DFT in VASP 6.6.1, at 0 K with no vibrations. rev-vdW-DF2 relaxed the structures, and r²SCAN+rVV10, optB88-vdW and BEEF-vdW are single points on those. These calculations missed our marks against measured monolayers, as their changes of work function are off by 69 to 87%, mostly too negative, and their energies are unchecked. A second, harder search of 55 random layers found a packing over 0.1 eV lower for 3 of them, by up to 0.3 eV (16%). It moved their changes of work function, which depend strongly on the packing, by about 0.14 eV (12%) on average, and by up to 1.6 eV."], "members": [{"member": "Si–H* + R–CH=CH₂ → Si–CH₂CH₂R*", "rev-vdW-DF2": -2.81, "r²SCAN+rVV10": -2.91, "optB88-vdW": -3.46, "BEEF-vdW": -2.2}, {"member": "Si–H* + R–C≡CH → Si–CH=CHR*", "rev-vdW-DF2": -3.45, "r²SCAN+rVV10": -3.56, "optB88-vdW": -4.08, "BEEF-vdW": -2.82}], "agreement": {"margin": 0.1, "all methods": {"on_each_member's_sign": {"agree": 2, "disagree": 0}, "on_each_pair's_order": {"agree": 1, "disagree": 0}}, "r²SCAN+rVV10 against rev-vdW-DF2": {"on_each_member's_sign": {"agree": 2, "disagree": 0}, "on_each_pair's_order": {"agree": 1, "disagree": 0}, "mean_difference": -0.105, "mean_absolute_difference_as_percent_of_the_mean_size": 3.4, "mean_absolute_difference_in_changes_between_members_as_percent_of_their_mean_size": 1.6}, "optB88-vdW against rev-vdW-DF2": {"on_each_member's_sign": {"agree": 2, "disagree": 0}, "on_each_pair's_order": {"agree": 1, "disagree": 0}, "mean_difference": -0.64, "mean_absolute_difference_as_percent_of_the_mean_size": 20.4, "mean_absolute_difference_in_changes_between_members_as_percent_of_their_mean_size": 3.1}, "BEEF-vdW against rev-vdW-DF2": {"on_each_member's_sign": {"agree": 2, "disagree": 0}, "on_each_pair's_order": {"agree": 1, "disagree": 0}, "mean_difference": 0.62, "mean_absolute_difference_as_percent_of_the_mean_size": 19.8, "mean_absolute_difference_in_changes_between_members_as_percent_of_their_mean_size": 3.1}}}, {"quantity": "the change of work function, in eV", "methods_and_checks": ["Plane-wave PAW DFT in VASP 6.6.1, at 0 K with no vibrations. rev-vdW-DF2 relaxed the structures, and r²SCAN+rVV10, optB88-vdW and BEEF-vdW are single points on those. These calculations missed our marks against measured monolayers, as their changes of work function are off by 69 to 87%, mostly too negative, and their energies are unchecked. A second, harder search of 55 random layers found a packing over 0.1 eV lower for 3 of them, by up to 0.3 eV (16%). It moved their changes of work function, which depend strongly on the packing, by about 0.14 eV (12%) on average, and by up to 1.6 eV."], "members": [{"member": "Si–H* + R–CH=CH₂ → Si–CH₂CH₂R*", "rev-vdW-DF2": -0.72, "r²SCAN+rVV10": -0.73, "optB88-vdW": -0.72, "BEEF-vdW": -0.71}, {"member": "Si–H* + R–C≡CH → Si–CH=CHR*", "rev-vdW-DF2": -0.97, "r²SCAN+rVV10": -1.0, "optB88-vdW": -0.96, "BEEF-vdW": -0.96}], "agreement": {"margin": 0.3, "all methods": {"on_each_member's_sign": {"agree": 2, "disagree": 0}, "on_each_pair's_order": {"agree": 0, "disagree": 0, "too_close_to_tell": 1}}, "r²SCAN+rVV10 against rev-vdW-DF2": {"on_each_member's_sign": {"agree": 2, "disagree": 0}, "on_each_pair's_order": {"agree": 0, "disagree": 0, "too_close_to_tell": 1}, "mean_difference": -0.02, "mean_absolute_difference_as_percent_of_the_mean_size": 2.4, "mean_absolute_difference_in_changes_between_members_as_percent_of_their_mean_size": null}, "optB88-vdW against rev-vdW-DF2": {"on_each_member's_sign": {"agree": 2, "disagree": 0}, "on_each_pair's_order": {"agree": 0, "disagree": 0, "too_close_to_tell": 1}, "mean_difference": 0.005, "mean_absolute_difference_as_percent_of_the_mean_size": 0.6, "mean_absolute_difference_in_changes_between_members_as_percent_of_their_mean_size": null}, "BEEF-vdW against rev-vdW-DF2": {"on_each_member's_sign": {"agree": 2, "disagree": 0}, "on_each_pair's_order": {"agree": 0, "disagree": 0, "too_close_to_tell": 1}, "mean_difference": 0.01, "mean_absolute_difference_as_percent_of_the_mean_size": 1.2, "mean_absolute_difference_in_changes_between_members_as_percent_of_their_mean_size": null}}}]}